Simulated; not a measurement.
{"material": "F-43m BP(110) on F-43m ZrCoBi(110)", "family": "junctions of semiconductors and insulators", "design": {"substrate": "ZrCoBi", "film": "BP", "fit": 1}, "method": "One abrupt interface between two stoichiometric slabs in vacuum, at 0 K, with the film strained to the substrate. Indices are on the axes of each space group's standard setting. Each crystal was relaxed beforehand in r²SCAN+rVV10 in VASP. The learned potential PET-MAD ranked its faces and endings, and with D3 chose the arrangement, and but for magnetic metals and some other magnets set the film's thinning and inner displacements and each slab's far face, which DFT holds as they are. r²SCAN+rVV10 in our DFT code (PAW, 480 eV, dipole correction) relaxed up to 6 Å on each side of the interface, and the same atoms of each slab alone, for up to three pairs of endings. The values are those of the pair with the highest work of separation less the cost of its two cuts, which is the potential's less what the bare slabs gain in DFT. Band edges are those of the unstrained bulk crystals in HSE06, plus any spin–orbit shift from r²SCAN in VASP, lined up by the atoms' potentials in each slab's middle, and followed to the interface along any field there.", "check_against_measurements": {"summary": "The valence offsets were compared with published measurements on 103 pairs, whatever face was measured, and the conduction offsets on 40, many of them derived from measured gaps. They were 0.91 and 0.93 eV off (root mean square). Half of the valence offsets were within 0.38 eV, but 19 missed by over 1 eV, and the worst by 3.9 eV. Sorted afterwards, those with a face that is said to be made neutral by a partly filled plane, or with a warning of a field, did no better than predicting no change, and those with a gap of over 6 eV were about 1.2 eV off. The work and the dipole are unchecked. About a fifth of the library was added after this comparison: most of its magnets, ordered alloys and semimetals, every crystal of over 24 atoms, and those with Pr, Nd or a noble gas.", "properties": {"valence offset": {"bar": "missed, with a mean error in a change of 0.92 eV, against a bar of 0.35 and 1.76 for predicting no change", "least_change_taken_as_resolved": "0.95 eV"}, "conduction offset": {"bar": "missed, with a mean error in a change of 0.70 eV, against a bar of 0.35 and 1.42 for predicting no change", "least_change_taken_as_resolved": "0.95 eV"}}}, "known_limit": "Our DFT code often warns that a k-mesh, which is shifted off Γ, lacks the crystal's symmetry. For 107 bulk crystals with that warning, the HSE06 gaps were within 0.1 eV of VASP's. Its effect on the slabs is untested.", "warnings": ["Nothing tests how far the two crystals would react in time, or whether this interface could be grown. Other faces, endings or oxygen contents can give very different values."], "caution": "Some of these results are doubtful; see the notes after them.", "substrate": {"formula": "ZrCoBi", "space_group": "F-43m", "lattice_lengths_A": [6.167, 6.167, 6.167], "face": "(110)", "cells_in_the_ending": 1, "outer_planes_before_relaxing": "ZrCoBi, ZrCoBi at 2.2 Å", "on_the_relaxed_bare_face": "each element's outermost atom lies at a depth of 0.0 Å for Bi, 0.4 Å for Zr and 0.5 Å for Co", "hse06_gap_eV": 1.3, "r2scan_rvv10_gap_without_spin_orbit_coupling_eV": 1.14, "spin_orbit_coupling_included": true, "bare_ionisation_energy_eV": 4.5, "bare_electron_affinity_eV": 3.2}, "film": {"formula": "BP", "space_group": "F-43m", "lattice_lengths_A": [4.527, 4.527, 4.527], "face": "(110)", "cells_in_the_ending": 1, "outer_planes_before_relaxing": "BP, BP at 1.6 Å", "on_the_relaxed_bare_face": "each element's outermost atom lies at a depth of 0.0 Å for P and 0.5 Å for B", "note": "The lattice lengths are the unstrained crystal's, and the bare levels the strained film's.", "hse06_gap_eV": 1.95, "r2scan_rvv10_gap_without_spin_orbit_coupling_eV": 1.38, "spin_orbit_coupling_included": false, "bare_ionisation_energy_eV": 5.78, "bare_electron_affinity_eV": 3.83}, "fit": "2 cells of BP(110) on 1 of ZrCoBi(110), with [001] along [1-10], in 26.9 Å² and 89 atoms; the film is strained by −3.7% and −3.7% in the plane and +1.4% along its normal", "values": {"valence_offset_eV": 0.44, "conduction_offset_eV": 1.09, "work_of_separation_J_per_m2": 2.46, "shortest_distance_across_A": 2.17, "interface_dipole_eV": 1.72, "alignment": "staggered (type II), with the lower conduction edge in ZrCoBi and the higher valence edge in BP"}, "standard_errors": {}, "definitions": {"valence_offset_eV": "The film's valence edge less the substrate's.", "conduction_offset_eV": "The film's conduction edge less the substrate's.", "work_of_separation_J_per_m2": "The energy to part the interface into two relaxed slabs, with the film still strained.", "shortest_distance_across_A": "The shortest distance between an atom of the substrate and one of the film.", "interface_dipole_eV": "How far joining raises the film's levels against the substrate's, from where a common vacuum level puts them."}, "search": ["the learned potential PET-MAD, with D3's dispersion, relaxed 32 placings, and has a work of separation of 2.60 J/m² for this one", "ZrCoBi ends, before relaxing and in one cell of its face, in ZrCoBi, ZrCoBi at 2.2 Å", "BP ends, before relaxing and in one cell of its face, in BP, BP at 1.6 Å"], "other_endings": [], "bonding": "shortest distance across 2.17 Å (P–Co, the film's atom first); contacts within 1.17 times their covalent radii and 0.7 Å of both atoms' shortest: P–Co 3.7 per nm² at 2.17 Å, B–Co 3.7 per nm² at 2.27 Å, B–Zr 3.7 per nm² at 2.48 Å, B–Bi 3.7 per nm² at 2.54 Å, P–Zr 3.7 per nm² at 2.69 Å", "structure": {"cell_A": [[4.361, 0.0, 0.0], [0.0, 6.167, 0.0], [0.0, 0.0, 60.48]], "symbols": "Zr Co Bi Zr Co Bi Zr Co Bi Zr Co Bi Zr Co Bi Zr Co Bi Zr Co Bi Zr Co Bi Zr Co Bi Zr Co Bi Zr Co Bi B P B P B P B P B P B P B P B P B P B P B P B P B P B P B P B P B P B P B P B P B P B P B P B P B P B P B P B P", "substrate_atoms": 33, "positions_from_the_learned_potential_A": [[4.36, 6.14, 8.01], [2.18, 4.61, 8.07], [4.36, 3.04, 7.63], [2.18, 3.11, 9.96], [4.36, 1.5, 10.01], [2.18, 0.03, 10.11], [0.0, 6.15, 12.24], [2.18, 4.62, 12.24], [4.36, 3.07, 12.19], [2.18, 3.08, 14.38], [0.0, 1.54, 14.38], [2.18, 0.0, 14.38], [0.0, 6.17, 16.56], [2.18, 4.63, 16.56], [0.0, 3.08, 16.56], [2.18, 3.08, 18.74], [0.0, 1.54, 18.74], [2.18, 0.0, 18.74], [0.0, 0.0, 20.92], [2.18, 4.63, 20.92], [0.0, 3.08, 20.92], [2.18, 3.08, 23.11], [0.0, 1.54, 23.11], [2.18, 0.0, 23.11], [0.0, 0.01, 25.28], [2.18, 4.63, 25.3], [4.36, 3.1, 25.25], [2.18, 3.08, 27.39], [0.0, 1.56, 27.43], [2.19, 6.17, 27.49], [0.03, 0.21, 29.75], [2.18, 4.72, 29.76], [4.36, 3.2, 29.52], [0.78, 0.57, 52.33], [4.2, 5.19, 52.85], [3.24, 5.19, 51.05], [2.13, 0.57, 51.02], [1.06, 0.56, 49.38], [4.3, 5.19, 49.41], [3.24, 5.19, 47.78], [2.13, 0.57, 47.78], [1.06, 0.57, 46.15], [4.31, 5.19, 46.15], [3.24, 5.19, 44.53], [2.13, 0.57, 44.53], [1.06, 0.57, 42.91], [4.31, 5.19, 42.91], [3.24, 5.19, 41.29], [2.13, 0.57, 41.29], [1.06, 0.57, 39.67], [4.31, 5.19, 39.66], [3.24, 5.19, 38.04], [2.13, 0.57, 38.04], [1.06, 0.56, 36.42], [4.31, 5.19, 36.42], [3.25, 5.19, 34.8], [2.13, 0.56, 34.81], [1.08, 0.58, 33.21], [4.32, 5.21, 33.16], [3.2, 5.22, 31.63], [2.05, 0.56, 31.47], [0.78, 3.65, 52.33], [4.2, 2.11, 52.85], [3.24, 2.11, 51.05], [2.13, 3.65, 51.02], [1.06, 3.65, 49.38], [4.3, 2.11, 49.41], [3.24, 2.11, 47.78], [2.13, 3.65, 47.78], [1.06, 3.65, 46.15], [4.31, 2.11, 46.15], [3.24, 2.11, 44.53], [2.13, 3.65, 44.53], [1.06, 3.65, 42.91], [4.31, 2.11, 42.91], [3.24, 2.11, 41.29], [2.13, 3.65, 41.29], [1.06, 3.65, 39.67], [4.31, 2.11, 39.66], [3.24, 2.11, 38.04], [2.13, 3.65, 38.04], [1.06, 3.65, 36.43], [4.31, 2.11, 36.42], [3.24, 2.11, 34.81], [2.12, 3.65, 34.81], [1.02, 3.64, 33.2], [4.3, 2.08, 33.18], [3.24, 2.09, 31.58], [2.18, 3.66, 31.68]], "relaxed_positions_A": [[4.36, 6.14, 8.01], [2.18, 4.61, 8.07], [4.36, 3.04, 7.63], [2.18, 3.11, 9.96], [4.36, 1.5, 10.01], [2.18, 0.03, 10.11], [0.0, 6.15, 12.24], [2.18, 4.62, 12.24], [4.36, 3.07, 12.19], [2.18, 3.08, 14.38], [0.0, 1.54, 14.38], [2.18, 0.0, 14.38], [0.0, 6.17, 16.56], [2.18, 4.63, 16.56], [0.0, 3.08, 16.56], [2.18, 3.08, 18.74], [0.0, 1.54, 18.74], [2.18, 0.0, 18.74], [0.0, 0.0, 20.92], [2.18, 4.63, 20.92], [0.0, 3.08, 20.92], [2.18, 3.08, 23.11], [0.0, 1.54, 23.11], [2.18, 0.0, 23.11], [0.02, -0.02, 25.29], [2.19, 4.6, 25.29], [4.36, 3.06, 25.28], [2.17, 3.04, 27.43], [0.04, 1.49, 27.44], [2.24, 6.12, 27.49], [0.16, -0.01, 29.73], [2.14, 4.59, 29.69], [4.31, 3.03, 29.59], [0.67, 0.73, 52.41], [4.09, 5.35, 52.92], [3.12, 5.35, 51.13], [2.01, 0.73, 51.09], [0.94, 0.73, 49.46], [4.19, 5.35, 49.48], [3.12, 5.35, 47.85], [2.01, 0.73, 47.85], [0.94, 0.73, 46.23], [4.19, 5.35, 46.23], [3.12, 5.35, 44.61], [2.01, 0.73, 44.61], [0.94, 0.73, 42.98], [4.19, 5.35, 42.98], [3.12, 5.35, 41.36], [2.01, 0.73, 41.36], [0.94, 0.73, 39.74], [4.19, 5.35, 39.74], [3.12, 5.35, 38.12], [2.01, 0.73, 38.12], [0.94, 0.72, 36.5], [4.19, 5.35, 36.49], [3.13, 5.35, 34.85], [2.01, 0.72, 34.89], [0.95, 0.74, 33.29], [4.19, 5.37, 33.19], [3.08, 5.39, 31.59], [1.94, 0.73, 31.61], [0.67, 3.81, 52.41], [4.09, 2.27, 52.92], [3.12, 2.27, 51.13], [2.01, 3.81, 51.09], [0.94, 3.81, 49.46], [4.19, 2.27, 49.48], [3.12, 2.27, 47.85], [2.01, 3.81, 47.85], [0.94, 3.81, 46.23], [4.19, 2.27, 46.23], [3.12, 2.27, 44.61], [2.01, 3.81, 44.61], [0.94, 3.81, 42.98], [4.19, 2.27, 42.98], [3.12, 2.27, 41.36], [2.01, 3.81, 41.36], [0.94, 3.81, 39.74], [4.19, 2.27, 39.74], [3.12, 2.27, 38.12], [2.01, 3.81, 38.12], [0.94, 3.81, 36.5], [4.19, 2.27, 36.5], [3.11, 2.27, 34.89], [2.01, 3.82, 34.87], [0.91, 3.81, 33.25], [4.19, 2.25, 33.28], [3.11, 2.26, 31.69], [2.07, 3.82, 31.71]], "largest_force_eV_per_A": 0.039}, "notes_on_the_results": {"warnings": ["The slab of ZrCoBi carries a field, by which its levels are put 0.13 eV lower at the interface than in its middle. The values are less sure for that.", "Alone, the slab of ZrCoBi has states deep in its gap, as a face that isn't fully reconstructed does. Its bare levels, the dipole and the work may therefore be far from a real surface's, and so may the line-up where the crystals hardly bond.", "Alone, the slab of BP has states deep in its gap, as a face that isn't fully reconstructed does. Its bare levels, the dipole and the work may therefore be far from a real surface's, and so may the line-up where the crystals hardly bond."]}, "run_times": ["structure search with the learned potential PET-MAD and D3 (89 atoms): 208 s on 16 vCPUs (AMD EPYC).", "r²SCAN+rVV10 potentials and edges of a bulk crystal in our DFT code, 2 runs (2 to 3 atoms): 6 s each on 16 vCPUs (AMD EPYC, Intel Xeon).", "HSE06 band edges of a bulk crystal in our DFT code, 2 runs (2 to 3 atoms): 7 to 12 s each on 16 vCPUs (Intel Xeon).", "r²SCAN+rVV10 relaxation of a slab in our DFT code, 3 runs (33 to 89 atoms): 34 to 297 s each on 16 vCPUs (AMD EPYC).", "r²SCAN+rVV10 single point of a slab in our DFT code, 3 runs (33 to 89 atoms): 16 to 113 s each on 16 vCPUs (AMD EPYC, Intel Xeon)."]}